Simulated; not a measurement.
{"film": "amorphous In–Zn oxide (In:Zn = 1:3)", "defect": "one added F", "series": "Added F atoms in amorphous In–Zn oxide (In:Zn = 1:3), from site to site", "method": "Plane-wave PAW DFT in our DFT code, at the one k-point (¼, ¼, ¼) and at the film's own fixed lattice. r²SCAN found the structures, with the middle of a smooth cutoff at 330 eV in the searches and then at 540 eV. HSE06, DD-PBE0 and HISS are single points at those structures, at 510 eV. DD-PBE0 has 1/ε∞ = 0.252 of exact exchange, by the film's calculated ε∞, and HISS is a double range-separated hybrid. An even number of electrons was relaxed without spin, and then tested for a lower magnetic state in r²SCAN, but not in the hybrids. \"HSE06, relaxed\" is no single point, but has each structure converged again in HSE06. At each charge DFT relaxed starting structures about the site. Where a first round of those gave a form of the wanted sort, with an even number of electrons, a learned potential proposed more. The lowest form of that sort was taken, which needn't be the lowest in the cell. Where hops were searched, it then settled, step by step, into any lower minimum that it reaches with its charge kept, either over less than 0.2 eV or, if that minimum is no hop away, by a way no higher than its lowest hop. The film wasn't annealed about it. Only the ion F⁻ was searched, between the film's atoms or in the place of an O that it pushes out. The first starts lay within about 3.5 Å of the chosen O, and were followed wherever they relaxed to. A hop moves the defect by over 1.5 Å, or changes which anions are bonded to each other. It keeps its charge all the way, and in r²SCAN has a barrier back of at least 0.15 eV. Ways on which the charge leaves for a band weren't aimed at, and don't count. A move of under 2.5 Å counts only if the ion both loses a metal and gains one. Changing places with an O was hardly searched. A hop may only cross the void that it's in, and leaving that can take several times as much, so the lowest doesn't show how mobile it is. A hop's barrier is r²SCAN's highest saddle over the start, with no zero-point energy or correction for images. Where it has several, those within 0.1 eV of that one were tested too, and some lower ones, as where its prefactor is large. Its rate adds the waiting time over any of them that lengthens the wait by a quarter or more in some method. An untested one may still be the slowest. A rate is along that one way, and counts no time in any minimum but the start. A hop's end may fall further. A single hop may be undone, so these aren't the activation energies of diffusion. Climbing-image nudged elastic bands (NEBs) ran towards the likeliest neighbouring minima. A saddle was sought at each hump, and any that converged was relaxed down both sides, until saddles, or NEBs with no hump, joined the two ends, or a few rounds had run. The lowest hops found are given, with each sort of end in turn. Rates are from harmonic transition-state theory with quantum modes and no thermal expansion, times Skodje and Truhlar's tunnelling factor for a parabolic barrier. A prefactor is one saddle's rate divided by exp(−barrier/kT), so it includes the zero-point energy, which the barrier leaves out. Every method's rate has r²SCAN's prefactor, in which any other mode within 15 cm⁻¹ of zero counts as 15. The modes are the whole cell's, at the lower cutoff. Structures and charges are r²SCAN's. A way that was still unjoined after a few rounds of NEBs was dropped, unless those put it under every joined hop, in which case more were run. In, Ga and Zn count as bonded to O, F or N within 2.65, 2.35 and 2.5 Å, and to Cl within 0.35 more. Two anions are bonded within 2.1 Å, or 2.3 with Cl. A metal's count of O leaves out an added O₂. Its bond to O is broken or made if it passes that length by 0.15 Å on both sides.", "film's_making": "The film is modelled by 7 cubic, periodic and stoichiometric cells of 153 atoms, with no surface and no hydrogen of their own. A learned potential cooled each from a melt, at 30 K/ps from 1,900 to 700 K, at no pressure. Most compositions were cooled more slowly, but those like this one then tend to crystallise. 3 more of this film's cells were dropped for beginning to crystallise. r²SCAN relaxed the cells to zero pressure, though a cube keeps a shear stress of about 1 GPa, and aged them: it put a vacancy (neutral, and +2) or a proton at each O, or a hydride beside each metal atom, relaxed, undid that and relaxed again, and kept any form that was over 0.04 eV lower with no O–O or metal–metal bond. A wider search can still find lower ones. A sputtered or ALD film isn't made so, and its structure may differ.", "known_errors": "At 14 sites of seven such defects in two compositions, r²SCAN's search was repeated with about twice the starts and paths. Two, of F and Cl in an O's place, found lower starts and hadn't ended. Of the others' 14 lowest barriers, eight stayed within 0.05 eV, and six fell, by 3 to 23%, so a lower hop is often missed. Converged again in cells four times as large, in r²SCAN at the lower cutoff, 13 barriers moved by 0.06 eV (root mean square; 4% of their mean), and one of them by about 20%. Another, which moves 26 atoms, didn't converge there. At the same structures, 94 r²SCAN barriers, none of them O₂'s, differed in VASP by 0.05 eV (root mean square; 4% of their mean), and the oxide ion's by 9%. Against the RPA at the same structures, 131 barriers of F, Cl, N₂ and the oxide ion differed by 8% in r²SCAN, 4% in HSE06, 5% in DD-PBE0 and 14% in HISS (root mean squares, over their mean of 1.3 eV). These defects' prefactors weren't tested, and nor was the harmonic approximation.", "lab_check": "We know of no measured barrier or rate that is surely this defect's, so these values are unchecked.", "cell": {"atoms": "In18 Zn54 O81", "side_Å": 12.36, "film's_density_g/cm³": 6.03}, "site": "cell 4, site 100, an O that was chosen at random, apart from its cell's others", "charges": [{"charge": "−1", "start": {"it_is": "a fluoride ion", "its_anions": [{"atom": "F", "its_metals_(and_how_many_O_each_has)": "Zn at 2.06 Å (4 O), Zn at 2.10 Å (4 O)", "Bader_charge_e": -0.81}]}, "search": "21 relaxations at neighbouring places, 12 NEBs and 15 saddles, some of which may be the same", "hops": [{"hop": "F moves to another place", "its_move_Å": 3.88, "its_metals": {"kept": "none", "lost": "Zn2", "gained": "InZn3"}, "saddles_on_the_way": 1, "film's_change": {"furthest_move": "F by 3.88 Å", "move_over_0.5_Å": "1 F and 1 O", "bonds_broken": "2 Zn–O", "bonds_made": "1 Zn–O"}, "saddle": {"its_unstable_mode_moves_most": "F", "its_anions": [{"atom": "F", "its_metals_(and_how_many_O_each_has)": "Zn at 1.93 Å (3 O), Zn at 2.35 Å (4 O), In at 2.45 Å (5 O)", "Bader_charge_e": -0.81}], "atoms_within_3.5_Å_of_the_moving_F_xyz": "F 0.00 0.00 0.00; Zn -1.80 -0.67 0.22; Zn 1.09 0.68 1.96; O 2.34 -0.34 -0.54; In 1.65 1.56 -0.93; O -0.63 1.54 1.86; O -1.61 -1.33 -1.67; In 1.91 -2.15 0.36; Zn -0.24 -0.68 -2.87; O 1.08 0.78 -2.77; O 1.96 -1.03 2.20; Zn -0.30 3.03 0.78; O -1.92 -2.46 0.95; O 2.07 2.31 1.07; O 0.24 3.17 -1.13; O -3.35 0.30 0.65", "imaginary_wavenumber_cm⁻¹": 95}, "end": {"it_is": "a fluoride ion", "its_anions": [{"atom": "F", "its_metals_(and_how_many_O_each_has)": "Zn at 1.99 Å (4 O), In at 2.15 Å (5 O), Zn at 2.23 Å (5 O), Zn at 2.29 Å (4 O)", "Bader_charge_e": -0.8}]}, "end_over_the_start_eV": {"r²SCAN": -0.15, "HSE06": -0.15, "DD-PBE0": -0.15, "HISS": -0.18, "HSE06, relaxed": -0.15}, "barrier_eV": {"r²SCAN": 0.66, "HSE06": 0.61, "DD-PBE0": 0.61, "HISS": 0.5, "HSE06, relaxed": 0.62}, "barrier's_range_across_methods": {"eV": 0.16, "percent_of_their_mean": 27}, "zero-point_change_eV": 0.03, "rates": {"100 °C": {"prefactor_THz": 0.85, "log10_of_the_rate_per_second": {"r²SCAN": 3.0, "HSE06": 3.7, "DD-PBE0": 3.7, "HISS": 5.2, "HSE06, relaxed": 3.6}, "range_in_decades": 2.2}, "250 °C": {"prefactor_THz": 1.0, "log10_of_the_rate_per_second": {"r²SCAN": 5.6, "HSE06": 6.1, "DD-PBE0": 6.1, "HISS": 7.2, "HSE06, relaxed": 6.1}, "range_in_decades": 1.6}, "400 °C": {"prefactor_THz": 1.1, "log10_of_the_rate_per_second": {"r²SCAN": 7.1, "HSE06": 7.5, "DD-PBE0": 7.5, "HISS": 8.3, "HSE06, relaxed": 7.4}, "range_in_decades": 1.2}}}, {"hop": "F moves to another place", "its_move_Å": 2.91, "its_metals": {"kept": "none", "lost": "Zn2", "gained": "InZn4"}, "saddles_on_the_way": 1, "film's_change": {"furthest_move": "F by 2.91 Å", "move_over_0.5_Å": "1 F and 2 O", "bonds_broken": "3 Zn–O", "bonds_made": "2 In–O and 1 Zn–O"}, "saddle": {"its_unstable_mode_moves_most": "F", "its_anions": [{"atom": "F", "its_metals_(and_how_many_O_each_has)": "Zn at 1.99 Å (4 O), Zn at 2.06 Å (4 O), Zn at 2.15 Å (4 O)", "Bader_charge_e": -0.81}], "atoms_within_3.5_Å_of_the_moving_F_xyz": "F 0.00 0.00 0.00; Zn -0.09 -0.82 -1.81; Zn 0.90 -1.48 1.12; Zn -0.16 0.81 1.99; O -0.72 1.25 -1.97; O -0.73 -1.02 2.25; O 1.23 -2.13 -0.87; O 0.10 2.47 0.96; Zn 0.66 2.38 -1.09; O 2.02 0.09 1.91; Zn -2.51 0.93 -1.27; Zn 2.19 1.92 1.28; O -3.31 -0.76 -0.30; In -2.76 -0.85 1.82", "imaginary_wavenumber_cm⁻¹": 92}, "end": {"it_is": "a fluoride ion", "its_anions": [{"atom": "F", "its_metals_(and_how_many_O_each_has)": "Zn at 2.06 Å (4 O), Zn at 2.22 Å (4 O), Zn at 2.43 Å (4 O), Zn at 2.44 Å (4 O), In at 2.51 Å (6 O)", "Bader_charge_e": -0.82}]}, "end_over_the_start_eV": {"r²SCAN": 0.63, "HSE06": 0.68, "DD-PBE0": 0.68, "HISS": 0.73, "HSE06, relaxed": 0.68}, "barrier_eV": {"r²SCAN": 0.83, "HSE06": 0.87, "DD-PBE0": 0.87, "HISS": 0.93, "HSE06, relaxed": 0.87}, "barrier's_range_across_methods": {"eV": 0.1, "percent_of_their_mean": 11}, "zero-point_change_eV": -0.02, "rates": {"100 °C": {"prefactor_THz": 6.6, "log10_of_the_rate_per_second": {"r²SCAN": 1.6, "HSE06": 1.1, "DD-PBE0": 1.1, "HISS": 0.3, "HSE06, relaxed": 1.0}, "range_in_decades": 1.4}, "250 °C": {"prefactor_THz": 6.3, "log10_of_the_rate_per_second": {"r²SCAN": 4.8, "HSE06": 4.4, "DD-PBE0": 4.4, "HISS": 3.9, "HSE06, relaxed": 4.4}, "range_in_decades": 1.0}, "400 °C": {"prefactor_THz": 6.2, "log10_of_the_rate_per_second": {"r²SCAN": 6.6, "HSE06": 6.3, "DD-PBE0": 6.3, "HISS": 5.8, "HSE06, relaxed": 6.3}, "range_in_decades": 0.8}}}], "barriers_of_the_other_hops_that_were_found,_in_r²SCAN_at_the_lower_cutoff_eV": [1.38, 1.44, 1.66, 1.71], "notes": ["r²SCAN's search also met a minimum 0.28 eV under the start, with the defect 5.0 Å away and 2 of the atoms moved by over 0.5 Å."]}], "note_on_the_runs": "A run of rough relaxations has up to four, with the time of all and the steps of the longest.", "run_times": ["rough r²SCAN relaxations of a search, in our DFT code, 6 runs (154 atoms): 110 to 558 s each on 4 vCPUs (AMD EPYC, Intel Xeon).", "rough r²SCAN bands, with their saddles and descents, in our DFT code, 12 runs (154 atoms): 828 to 6,195 s each on 4 vCPUs (AMD EPYC, Intel Xeon).", "r²SCAN saddle search and single point, in our DFT code, 2 runs (154 atoms): 158 to 416 s each on 8 vCPUs (AMD EPYC, Intel Xeon).", "single points in HSE06, DD-PBE0, HISS, with the search for lower states, in our DFT code, 4 runs (154 atoms): 547 to 620 s each on 16 vCPUs (AMD EPYC).", "HSE06 saddle search and single point, in our DFT code, 2 runs (154 atoms): 423 to 730 s each on 16 vCPUs (AMD EPYC, Intel Xeon).", "r²SCAN relaxation and single point, in our DFT code, 2 runs (154 atoms): 130 to 265 s each on 8 vCPUs (AMD EPYC, Intel Xeon).", "HSE06 relaxation and single point, in our DFT code, 2 runs (154 atoms): 346 to 394 s each on 16 vCPUs (AMD EPYC, Intel Xeon).", "the whole cell's rough r²SCAN force constants, by finite differences, in our DFT code, 3 runs (154 atoms): 151 to 198 s each on one H100."]}